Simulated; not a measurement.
{"material": "P6/mmm TaB₂(10-12) on I-42d CdSnP₂(101)", "family": "metals on semiconductors and insulators", "design": {"substrate": "CdSnP2", "film": "TaB2", "fit": 1}, "method": "One abrupt interface between two stoichiometric slabs in vacuum, at 0 K, with the film strained to the substrate. Indices are on the axes of each space group's standard setting. Each crystal was relaxed beforehand in r²SCAN+rVV10 in VASP. The learned potential PET-MAD ranked its faces and endings, and with D3 chose the arrangement, and but for magnetic metals and some other magnets set the film's thinning and inner displacements and each slab's far face, which DFT holds as they are. r²SCAN+rVV10 in our DFT code (PAW, 480 eV, dipole correction) relaxed up to 6 Å on each side of the interface, and the same atoms of each slab alone, for up to three pairs of endings. The values are those of the pair with the highest work of separation less the cost of its two cuts, which is the potential's less what the bare slabs gain in DFT. Band edges are those of the unstrained bulk crystals in HSE06, plus any spin–orbit shift from r²SCAN in VASP, lined up by the atoms' potentials in each slab's middle, and followed to the interface along any field there.", "check_against_measurements": {"summary": "The barriers were compared with published measurements on 249 pairs, whatever face was measured and with a pair's two barriers related by its measured gap, and were 0.45 eV off for electrons and 0.53 for holes (root mean square), with the largest misses on wide gaps. Their differences between two substrates under one metal beat predicting none, though for electrons only narrowly without the gaps of over 5 eV, but those between two metals on one substrate didn't: they were 0.44 eV off against 0.38, though 70% of those measured at 0.2 eV or more had the right sign. The works were compared with those of 62 pairs, mostly from liquid drops on ceramics or glass and then raised by 28% (the median by which the solid metals' calculated surface energies exceed their liquids' measured surface tensions), and were 0.76 J/m² too high on average, most of all on nitrides, SiC and diamond, and their differences were worse than predicting none (1.04 against 0.54 J/m²). The dipole is unchecked. Where two metals' barriers were calculated to differ by 0.65 eV or more, the measured difference was typically a third of that, so a ranking of metals is the calculation's, and may not hold in real contacts. The 25 electron barriers that were calculated at 0.6 eV or less, with 1.5 eV or more for holes, were 0.5 eV too low on average. About a fifth of the library was added after this comparison: most of its magnets, ordered alloys and semimetals, every crystal of over 24 atoms, and those with Pr, Nd or a noble gas. Eleven electron barriers with those metals, seven of them Cr's, were then 0.77 eV off, or 0.43 without Cr on BN, which was 2.2 eV too low. Three more were stopped unfinished.", "properties": {"electron barrier": {"bar": "missed, with an error in a change of substrate of 0.63 eV, against a bar of 0.40 and 1.31 for predicting no change", "least_change_taken_as_resolved": "0.65 eV"}, "hole barrier": {"bar": "missed, with an error in a change of substrate of 0.80 eV, against a bar of 0.40 and 1.71 for predicting no change", "least_change_taken_as_resolved": "0.8 eV"}}, "failed": {"a barrier's change between two metals on one substrate": "an error of 0.44 eV, against a bar of 0.40 and 0.38 for predicting no change", "work of separation": "an error in a change of 1.04 J/m², against a bar of 0.45 and 0.54 for predicting no change"}}, "known_limit": "Against measurements of liquid metals on crystals with a gap, this method's works of separation did worse than predicting no change. They are those of ideal, clean faces, and can be many times the measured ones, above all on diamond, SiC and nitrides. Our DFT code often warns that a k-mesh, which is shifted off Γ, lacks the crystal's symmetry. For 107 bulk crystals with that warning, the HSE06 gaps were within 0.1 eV of VASP's. Its effect on the slabs is untested.", "warnings": ["Nothing tests how far the two crystals would react in time, or whether this interface could be grown. Other faces, endings or oxygen contents can give very different values."], "caution": "Some of these results are doubtful; see the notes after them.", "substrate": {"formula": "CdSnP2", "space_group": "I-42d", "lattice_lengths_A": [5.911, 5.911, 11.564], "face": "(101)", "cells_in_the_ending": 2, "outer_planes_before_relaxing": "P, Cd₂ at 0.7 Å, P₂ at 1.4 Å, Sn₂ at 2.0 Å", "on_the_relaxed_bare_face": "each element's outermost atom lies at a depth of 0.0 Å for P, 0.8 Å for Cd and 1.5 Å for Sn", "hse06_gap_eV": 1.2, "r2scan_rvv10_gap_without_spin_orbit_coupling_eV": 0.82, "spin_orbit_coupling_included": true, "bare_ionisation_energy_eV": 5.13, "bare_electron_affinity_eV": 3.93}, "film": {"formula": "TaB2", "space_group": "P6/mmm", "lattice_lengths_A": [3.082, 3.082, 3.31], "face": "(10-12)", "cells_in_the_ending": 1, "outer_planes_before_relaxing": "Ta, B at 0.5 Å, B at 0.9 Å, Ta at 1.4 Å", "on_the_relaxed_bare_face": "each element's outermost atom lies at a depth of 0.0 Å for B and 0.1 Å for Ta", "note": "The lattice lengths are the unstrained crystal's, and the bare levels the strained film's.", "bare_work_function_eV": 4.26}, "fit": "4 cells of TaB₂(10-12) on 2 of CdSnP₂(101), with [1-210] along [010], in 76.8 Å² and 176 atoms; the film is strained by +3.4% and −4.1% in the plane and +0.8% along its normal", "values": {"electron_barrier_eV": 0.52, "hole_barrier_eV": 0.68, "work_of_separation_J_per_m2": 2.44, "shortest_distance_across_A": 1.97, "interface_dipole_eV": -0.19}, "standard_errors": {}, "definitions": {"electron_barrier_eV": "The substrate's conduction edge less the Fermi level.", "hole_barrier_eV": "The Fermi level less the substrate's valence edge.", "work_of_separation_J_per_m2": "The energy to part the interface into two relaxed slabs, with the film still strained.", "shortest_distance_across_A": "The shortest distance between an atom of the substrate and one of the film.", "interface_dipole_eV": "How far joining raises the film's levels against the substrate's, from where a common vacuum level puts them."}, "search": ["the learned potential PET-MAD, with D3's dispersion, relaxed 64 placings of 4 pairs of endings, and has a work of separation of 2.62 J/m² for this one", "CdSnP₂(101) is made neutral by a partly filled outer plane, and ends, before relaxing and in 2 cells of its face, in P, Cd₂ at 0.7 Å, P₂ at 1.4 Å, Sn₂ at 2.0 Å", "TaB₂ ends, before relaxing and in one cell of its face, in Ta, B at 0.5 Å, B at 0.9 Å, Ta at 1.4 Å"], "other_endings": ["in the same DFT with CdSnP₂ ending in Cd, P at 0.7 Å, Cd at 1.3 Å, P₂ at 2.0 Å, which ranks 0.34 J/m² behind: electron barrier 0.49 eV, hole barrier 0.70 eV, dipole −0.41 eV and work of separation 2.05 J/m², with a bare ionisation energy of 5.38 eV for CdSnP₂ and B–P nearest across (its joined cell's furthest atom, of Cd, moved 2.31 Å; less sure, for a rearranged joined cell)", "in the same DFT with TaB₂ ending in B, B at 0.5 Å, Ta at 0.9 Å, B at 1.4 Å, which ranks 0.97 J/m² behind: electron barrier 0.34 eV, hole barrier 0.86 eV, dipole +0.68 eV and work of separation 1.59 J/m², with a bare work function of 4.95 eV for TaB₂ and B–P nearest across (its joined cell's furthest atom, of P, moved 0.64 Å; less sure, for a rearranged bare slab)"], "bonding": "shortest distance across 1.97 Å (B–P, the film's atom first); contacts within 1.17 times their covalent radii and 0.7 Å of both atoms' shortest: B–P 1.3 per nm² at 1.97 Å, Ta–P 9.1 per nm² at 2.46–2.95 Å, Ta–Sn 3.9 per nm² at 2.85–3.00 Å, Ta–Cd 7.8 per nm² at 2.90–3.17 Å", "structure": {"cell_A": [[5.911, 0.0, 0.0], [0.0, 12.987, 0.0], [0.0, 0.0, 50.4]], "symbols": "P Cd Cd P P Sn Sn P P Sn Sn P P Cd Cd P P Cd Cd P P Sn Sn P P Sn Sn P P Cd Cd P P Cd Cd P P Sn Sn P P Sn Sn P P Cd Cd P P Cd Cd P P Sn Sn P P Sn Sn P P Cd Cd P P Cd Cd P P Sn Sn P P Sn Sn P P Cd Cd P B B Ta B B Ta B B Ta B B Ta B B Ta B B Ta B B Ta B B Ta B B Ta B B Ta B B Ta B B Ta B B Ta B B Ta B B Ta B B Ta B B Ta B B Ta B B Ta B B Ta B B Ta B B Ta B B Ta B B Ta B B Ta B B Ta B B Ta B B Ta B B Ta B B Ta B B Ta B B Ta", "substrate_atoms": 80, "positions_from_the_learned_potential_A": [[2.35, 7.15, 6.67], [2.76, 9.72, 7.44], [5.03, 3.22, 7.58], [1.54, 12.01, 7.48], [3.96, 5.86, 7.6], [3.14, 1.02, 8.11], [0.23, 7.3, 8.28], [4.79, 9.38, 8.91], [1.38, 2.85, 8.89], [0.17, 11.46, 9.54], [2.78, 4.84, 9.69], [4.4, 0.25, 10.21], [1.48, 6.83, 10.39], [5.88, 2.18, 10.95], [3.11, 8.8, 10.86], [1.48, 10.68, 11.58], [4.37, 4.18, 11.56], [2.96, 12.64, 12.25], [0.0, 6.14, 12.25], [1.48, 1.63, 12.95], [4.43, 8.12, 12.95], [2.96, 3.57, 13.56], [0.0, 10.06, 13.56], [4.48, 12.02, 14.22], [1.52, 5.53, 14.22], [0.0, 1.0, 14.88], [2.96, 7.49, 14.88], [4.43, 2.93, 15.5], [1.48, 9.43, 15.5], [0.0, 4.91, 16.19], [2.96, 11.41, 16.19], [1.43, 0.38, 16.85], [4.39, 6.87, 16.85], [2.96, 2.34, 17.51], [0.0, 8.83, 17.51], [1.48, 4.32, 18.21], [4.43, 10.81, 18.21], [2.96, 6.26, 18.83], [0.0, 12.75, 18.83], [4.48, 1.73, 19.48], [1.52, 8.22, 19.48], [0.0, 3.69, 20.14], [2.96, 10.18, 20.14], [4.43, 5.62, 20.76], [1.48, 12.12, 20.76], [0.0, 7.61, 21.46], [2.96, 1.11, 21.46], [1.43, 3.07, 22.12], [4.39, 9.57, 22.12], [2.96, 5.03, 22.77], [0.0, 11.52, 22.77], [1.48, 7.01, 23.47], [4.43, 0.52, 23.47], [2.96, 8.95, 24.09], [0.0, 2.46, 24.09], [4.48, 4.42, 24.75], [1.52, 10.91, 24.75], [0.0, 6.38, 25.41], [2.96, 12.87, 25.41], [4.43, 8.32, 26.02], [1.48, 1.82, 26.02], [0.0, 10.3, 26.72], [2.96, 3.8, 26.72], [1.43, 5.76, 27.44], [4.46, 12.27, 27.35], [2.95, 7.75, 28.02], [5.78, 1.37, 27.98], [1.46, 9.69, 28.72], [4.3, 3.28, 28.79], [2.97, 11.63, 29.26], [5.78, 5.24, 29.39], [4.5, 7.3, 30.06], [1.47, 0.53, 29.77], [0.53, 8.82, 30.91], [2.89, 2.4, 30.77], [3.49, 11.28, 31.84], [0.55, 4.97, 31.93], [0.49, 12.15, 31.68], [3.37, 5.77, 31.76], [5.06, 1.51, 31.62], [1.99, 5.47, 43.73], [0.51, 4.66, 43.46], [0.5, 6.99, 42.89], [0.5, 9.55, 42.66], [4.94, 8.78, 42.22], [1.98, 4.68, 41.54], [1.98, 7.2, 41.09], [0.5, 6.39, 40.63], [0.5, 8.85, 40.2], [0.5, 4.8, 39.69], [4.94, 4.01, 39.23], [1.98, 6.49, 38.77], [1.98, 8.97, 38.31], [0.5, 8.19, 37.84], [0.5, 4.16, 37.35], [0.5, 6.63, 36.88], [4.95, 5.85, 36.42], [1.98, 8.31, 35.96], [1.98, 4.27, 35.47], [0.5, 9.96, 35.05], [0.5, 5.93, 34.48], [0.5, 8.27, 33.99], [4.93, 7.58, 33.7], [4.96, 9.94, 33.26], [1.99, 11.96, 43.73], [0.51, 11.16, 43.46], [0.5, 0.5, 42.89], [0.5, 3.06, 42.66], [4.94, 2.28, 42.22], [1.98, 11.18, 41.54], [1.98, 0.71, 41.09], [0.5, 12.88, 40.63], [0.5, 2.36, 40.2], [0.5, 11.29, 39.69], [4.94, 10.51, 39.23], [1.98, 0.0, 38.77], [1.98, 2.47, 38.31], [0.5, 1.69, 37.84], [0.5, 10.68, 37.34], [0.5, 0.14, 36.88], [4.93, 12.34, 36.4], [1.99, 1.83, 35.98], [1.98, 10.75, 35.45], [0.51, 3.46, 35.04], [0.52, 12.44, 34.61], [0.52, 1.84, 34.06], [4.94, 1.09, 33.54], [4.95, 3.45, 33.22], [4.94, 5.47, 43.73], [3.46, 4.66, 43.46], [3.46, 6.99, 42.89], [3.46, 9.55, 42.66], [1.98, 8.78, 42.22], [4.94, 4.68, 41.54], [4.94, 7.2, 41.09], [3.46, 6.39, 40.63], [3.46, 8.85, 40.2], [3.46, 4.8, 39.69], [1.98, 4.01, 39.23], [4.94, 6.49, 38.77], [4.94, 8.97, 38.31], [3.46, 8.19, 37.85], [3.46, 4.18, 37.35], [3.46, 6.63, 36.89], [1.97, 5.85, 36.42], [4.93, 8.31, 35.97], [4.95, 4.27, 35.46], [3.46, 9.95, 35.03], [3.46, 5.96, 34.62], [3.46, 8.31, 33.94], [1.99, 7.57, 33.67], [1.95, 9.91, 33.23], [4.94, 11.96, 43.73], [3.46, 11.16, 43.46], [3.46, 0.5, 42.89], [3.46, 3.06, 42.66], [1.98, 2.28, 42.22], [4.94, 11.18, 41.54], [4.94, 0.71, 41.09], [3.46, 12.88, 40.63], [3.46, 2.36, 40.2], [3.46, 11.29, 39.69], [1.98, 10.51, 39.23], [4.94, 0.0, 38.77], [4.94, 2.47, 38.3], [3.46, 1.69, 37.84], [3.46, 10.66, 37.34], [3.46, 0.14, 36.87], [1.99, 12.34, 36.41], [4.94, 1.81, 35.95], [4.93, 10.75, 35.45], [3.47, 3.47, 35.05], [3.44, 12.42, 34.49], [3.45, 1.81, 34.05], [1.98, 1.11, 33.7], [2.02, 3.47, 33.26]], "relaxed_positions_A": [[2.35, 7.15, 6.67], [2.76, 9.72, 7.44], [5.03, 3.22, 7.58], [1.54, 12.01, 7.48], [3.96, 5.86, 7.6], [3.14, 1.02, 8.11], [0.23, 7.3, 8.28], [4.79, 9.38, 8.91], [1.38, 2.85, 8.89], [0.17, 11.46, 9.54], [2.78, 4.84, 9.69], [4.4, 0.25, 10.21], [1.48, 6.83, 10.39], [5.88, 2.18, 10.95], [3.11, 8.8, 10.86], [1.48, 10.68, 11.58], [4.37, 4.18, 11.56], [2.96, 12.64, 12.25], [0.0, 6.14, 12.25], [1.48, 1.63, 12.95], [4.43, 8.12, 12.95], [2.96, 3.57, 13.56], [0.0, 10.06, 13.56], [4.48, 12.02, 14.22], [1.52, 5.53, 14.22], [0.0, 1.0, 14.88], [2.96, 7.49, 14.88], [4.43, 2.93, 15.5], [1.48, 9.43, 15.5], [0.0, 4.91, 16.19], [2.96, 11.41, 16.19], [1.43, 0.38, 16.85], [4.39, 6.87, 16.85], [2.96, 2.34, 17.51], [0.0, 8.83, 17.51], [1.48, 4.32, 18.21], [4.43, 10.81, 18.21], [2.96, 6.26, 18.83], [0.0, 12.75, 18.83], [4.48, 1.73, 19.48], [1.52, 8.22, 19.48], [0.0, 3.69, 20.14], [2.96, 10.18, 20.14], [4.43, 5.62, 20.76], [1.48, 12.12, 20.76], [0.0, 7.61, 21.46], [2.96, 1.11, 21.46], [1.43, 3.07, 22.12], [4.39, 9.57, 22.12], [2.96, 5.03, 22.77], [0.0, 11.52, 22.77], [1.48, 7.01, 23.47], [4.43, 0.52, 23.47], [2.96, 8.95, 24.09], [0.0, 2.46, 24.09], [4.48, 4.42, 24.75], [1.52, 10.91, 24.75], [0.0, 6.38, 25.41], [2.96, 12.87, 25.41], [4.43, 8.32, 26.02], [1.48, 1.82, 26.02], [0.0, 10.3, 26.72], [2.96, 3.8, 26.72], [1.41, 5.73, 27.43], [4.45, 12.25, 27.34], [2.91, 7.74, 27.99], [5.76, 1.37, 27.97], [1.41, 9.67, 28.74], [4.26, 3.25, 28.82], [2.96, 11.58, 29.24], [5.75, 5.21, 29.38], [4.46, 7.27, 30.01], [1.42, 0.46, 29.75], [0.51, 8.76, 30.93], [2.84, 2.31, 30.8], [3.51, 11.27, 31.81], [0.57, 4.99, 31.94], [0.51, 12.12, 31.71], [3.39, 5.77, 31.76], [5.07, 1.51, 31.63], [2.0, 5.5, 43.76], [0.52, 4.7, 43.49], [0.52, 7.03, 42.92], [0.52, 9.59, 42.68], [4.95, 8.81, 42.24], [2.0, 4.72, 41.57], [2.0, 7.24, 41.12], [0.52, 6.42, 40.66], [0.52, 8.89, 40.23], [0.52, 4.84, 39.71], [4.95, 4.05, 39.26], [2.0, 6.53, 38.8], [2.0, 9.0, 38.32], [0.52, 8.22, 37.87], [0.52, 4.19, 37.37], [0.52, 6.65, 36.9], [4.97, 5.88, 36.44], [1.99, 8.33, 36.01], [2.0, 4.29, 35.48], [0.52, 9.99, 35.08], [0.51, 5.97, 34.49], [0.52, 8.3, 34.01], [4.95, 7.61, 33.69], [4.97, 9.95, 33.28], [2.0, 12.0, 43.76], [0.52, 11.19, 43.49], [0.52, 0.53, 42.92], [0.52, 3.09, 42.68], [4.95, 2.32, 42.24], [2.0, 11.21, 41.57], [2.0, 0.74, 41.12], [0.52, 12.92, 40.66], [0.52, 2.39, 40.23], [0.52, 11.33, 39.71], [4.95, 10.54, 39.26], [2.0, 0.04, 38.8], [2.0, 2.5, 38.33], [0.51, 1.72, 37.87], [0.52, 10.72, 37.37], [0.52, 0.15, 36.9], [4.94, 12.37, 36.41], [2.0, 1.86, 36.01], [2.0, 10.77, 35.46], [0.52, 3.49, 35.05], [0.53, 12.49, 34.63], [0.53, 1.86, 34.07], [4.95, 1.11, 33.56], [4.97, 3.46, 33.25], [4.96, 5.5, 43.76], [3.48, 4.7, 43.49], [3.47, 7.03, 42.92], [3.47, 9.59, 42.68], [2.0, 8.81, 42.24], [4.95, 4.72, 41.57], [4.95, 7.24, 41.12], [3.47, 6.42, 40.66], [3.47, 8.89, 40.23], [3.47, 4.84, 39.71], [2.0, 4.05, 39.26], [4.95, 6.53, 38.8], [4.95, 9.0, 38.33], [3.48, 8.22, 37.87], [3.47, 4.21, 37.37], [3.48, 6.65, 36.9], [1.98, 5.87, 36.43], [4.95, 8.34, 36.01], [4.96, 4.28, 35.47], [3.47, 9.97, 35.05], [3.48, 6.01, 34.65], [3.48, 8.31, 33.92], [2.0, 7.6, 33.66], [1.98, 9.91, 33.24], [4.96, 12.0, 43.76], [3.48, 11.19, 43.49], [3.47, 0.53, 42.92], [3.47, 3.09, 42.68], [2.0, 2.32, 42.24], [4.95, 11.21, 41.57], [4.95, 0.74, 41.12], [3.47, 12.92, 40.66], [3.47, 2.39, 40.23], [3.47, 11.33, 39.71], [2.0, 10.54, 39.26], [4.95, 0.04, 38.8], [4.95, 2.49, 38.32], [3.48, 1.72, 37.87], [3.47, 10.69, 37.37], [3.47, 0.15, 36.89], [2.01, 12.37, 36.42], [4.96, 1.84, 35.99], [4.95, 10.77, 35.46], [3.48, 3.51, 35.07], [3.46, 12.45, 34.52], [3.46, 1.83, 34.06], [1.99, 1.13, 33.71], [2.03, 3.48, 33.27]], "largest_force_eV_per_A": 0.052}, "notes_on_the_results": {"warnings": ["CdSnP₂'s bare levels, and so the dipole, are those of its partly filled plane, and may be far from a real surface's. So may the line-up, where the crystals hardly bond.", "The joined cell has rearranged, moving an atom of P in CdSnP₂ by 1.3 Å, and another search could end elsewhere.", "Alone, the slab of CdSnP₂ has rearranged, moving an atom of P by 1.3 Å. Its bare levels are that slab's, and the work is measured against it."]}, "run_times": ["structure search with the learned potential PET-MAD and D3 (176 atoms): 354 s on 16 vCPUs (Intel Xeon).", "r²SCAN+rVV10 potentials and edges of a bulk crystal in our DFT code (8 atoms): 12 s on 16 vCPUs (AMD EPYC).", "HSE06 band edges of a bulk crystal in our DFT code (8 atoms): 9 s on 16 vCPUs (AMD EPYC).", "r²SCAN+rVV10 relaxation of a slab in our DFT code, 7 runs (80 to 176 atoms): 106 to 960 s each on 16 vCPUs (Intel Xeon).", "r²SCAN+rVV10 single point of a slab in our DFT code, 3 runs (176 atoms): 324 to 510 s each on 60 vCPUs (Intel Xeon).", "r²SCAN+rVV10 single point of a slab in our DFT code, 4 runs (80 to 96 atoms): 96 to 251 s each on 16 vCPUs (Intel Xeon)."]}